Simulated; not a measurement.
{"film": "amorphous In–Ga–Zn oxide (In:Ga:Zn = 3:1:2)", "defect": "one added F", "series": "Added F atoms in amorphous In–Ga–Zn oxide (In:Ga:Zn = 3:1:2), from site to site", "method": "Plane-wave PAW DFT in our DFT code, at the one k-point (¼, ¼, ¼) and at the film's own fixed lattice. r²SCAN found the structures, with the middle of a smooth cutoff at 330 eV in the searches and then at 540 eV. HSE06, DD-PBE0 and HISS are single points at those structures, at 510 eV. DD-PBE0 has 1/ε∞ = 0.26 of exact exchange, by the film's calculated ε∞, and HISS is a double range-separated hybrid. An even number of electrons was relaxed without spin, and then tested for a lower magnetic state in r²SCAN, but not in the hybrids. \"HSE06, relaxed\" is no single point, but has each structure converged again in HSE06. At each charge DFT relaxed starting structures about the site. Where a first round of those gave a form of the wanted sort, with an even number of electrons, a learned potential proposed more. The lowest form of that sort was taken, which needn't be the lowest in the cell. Where hops were searched, it then settled, step by step, into any lower minimum that it reaches with its charge kept, either over less than 0.2 eV or, if that minimum is no hop away, by a way no higher than its lowest hop. The film wasn't annealed about it. Only the ion F⁻ was searched, between the film's atoms or in the place of an O that it pushes out. The first starts lay within about 3.5 Å of the chosen O, and were followed wherever they relaxed to. A hop moves the defect by over 1.5 Å, or changes which anions are bonded to each other. It keeps its charge all the way, and in r²SCAN has a barrier back of at least 0.15 eV. Ways on which the charge leaves for a band weren't aimed at, and don't count. A move of under 2.5 Å counts only if the ion both loses a metal and gains one. Changing places with an O was hardly searched. A hop may only cross the void that it's in, and leaving that can take several times as much, so the lowest doesn't show how mobile it is. A hop's barrier is r²SCAN's highest saddle over the start, with no zero-point energy or correction for images. Where it has several, those within 0.1 eV of that one were tested too, and some lower ones, as where its prefactor is large. Its rate adds the waiting time over any of them that lengthens the wait by a quarter or more in some method. An untested one may still be the slowest. A rate is along that one way, and counts no time in any minimum but the start. A hop's end may fall further. A single hop may be undone, so these aren't the activation energies of diffusion. Climbing-image nudged elastic bands (NEBs) ran towards the likeliest neighbouring minima. A saddle was sought at each hump, and any that converged was relaxed down both sides, until saddles, or NEBs with no hump, joined the two ends, or a few rounds had run. The lowest hops found are given, with each sort of end in turn. Rates are from harmonic transition-state theory with quantum modes and no thermal expansion, times Skodje and Truhlar's tunnelling factor for a parabolic barrier. A prefactor is one saddle's rate divided by exp(−barrier/kT), so it includes the zero-point energy, which the barrier leaves out. Every method's rate has r²SCAN's prefactor, in which any other mode within 15 cm⁻¹ of zero counts as 15. The modes are the whole cell's, at the lower cutoff. Structures and charges are r²SCAN's. A way that was still unjoined after a few rounds of NEBs was dropped, unless those put it under every joined hop, in which case more were run. In, Ga and Zn count as bonded to O, F or N within 2.65, 2.35 and 2.5 Å, and to Cl within 0.35 more. Two anions are bonded within 2.1 Å, or 2.3 with Cl. A metal's count of O leaves out an added O₂. Its bond to O is broken or made if it passes that length by 0.15 Å on both sides.", "film's_making": "The film is modelled by 7 cubic, periodic and stoichiometric cells of 168 atoms, with no surface and no hydrogen of their own. A learned potential cooled each from a melt, at 10 K/ps from 1,900 to 700 K, at no pressure. 1 more of this film's cells was dropped for beginning to crystallise. r²SCAN relaxed the cells to zero pressure, though a cube keeps a shear stress of about 1 GPa, and aged them: it put a vacancy (neutral, and +2) or a proton at each O, or a hydride beside each metal atom, relaxed, undid that and relaxed again, and kept any form that was over 0.04 eV lower with no O–O or metal–metal bond. A wider search can still find lower ones. A sputtered or ALD film isn't made so, and its structure may differ.", "known_errors": "At 14 sites of seven such defects in two compositions, r²SCAN's search was repeated with about twice the starts and paths. Two, of F and Cl in an O's place, found lower starts and hadn't ended. Of the others' 14 lowest barriers, eight stayed within 0.05 eV, and six fell, by 3 to 23%, so a lower hop is often missed. Converged again in cells four times as large, in r²SCAN at the lower cutoff, 13 barriers moved by 0.06 eV (root mean square; 4% of their mean), and one of them by about 20%. Another, which moves 26 atoms, didn't converge there. At the same structures, 94 r²SCAN barriers, none of them O₂'s, differed in VASP by 0.05 eV (root mean square; 4% of their mean), and the oxide ion's by 9%. Against the RPA at the same structures, 131 barriers of F, Cl, N₂ and the oxide ion differed by 8% in r²SCAN, 4% in HSE06, 5% in DD-PBE0 and 14% in HISS (root mean squares, over their mean of 1.3 eV). These defects' prefactors weren't tested, and nor was the harmonic approximation.", "lab_check": "We know of no measured barrier or rate that is surely this defect's, so these values are unchecked.", "cell": {"atoms": "In36 Ga12 Zn24 O96", "side_Å": 12.97, "film's_density_g/cm³": 6.19}, "site": "cell 1, site 120, an O that was chosen at random, apart from its cell's others", "charges": [{"charge": "−1", "start": {"it_is": "a fluoride ion", "its_anions": [{"atom": "F", "its_metals_(and_how_many_O_each_has)": "Zn at 1.94 Å (3 O), In at 2.18 Å (5 O)", "Bader_charge_e": -0.79}]}, "search": "21 relaxations at neighbouring places, 31 NEBs and 28 saddles, some of which may be the same", "hops": [{"hop": "F moves to another place", "its_move_Å": 2.08, "its_metals": {"kept": "none", "lost": "InZn", "gained": "In2Zn2"}, "saddles_on_the_way": 1, "film's_change": {"furthest_move": "F by 2.08 Å", "move_over_0.5_Å": "1 F, 5 O and 1 In", "bonds_broken": "2 In–O and 2 Zn–O", "bonds_made": "2 In–O and 2 Zn–O"}, "saddle": {"its_unstable_mode_moves_most": "F", "its_anions": [{"atom": "F", "its_metals_(and_how_many_O_each_has)": "In at 2.18 Å (5 O), Zn at 2.22 Å (4 O)", "Bader_charge_e": -0.82}], "atoms_within_3.5_Å_of_the_moving_F_xyz": "F 0.00 0.00 0.00; In 1.82 -1.11 0.43; Zn -0.47 -1.45 -1.62; O -1.83 -0.12 -1.65; O 1.65 0.76 1.74; Zn -1.63 1.80 -1.00; O 0.42 -1.95 1.83; Zn -1.48 -1.99 1.12; In -0.13 0.17 2.73; O -1.13 1.85 1.89; O 0.97 -2.57 -0.96; In 0.64 2.67 1.06; O 2.67 -0.04 -1.29; O -2.05 -0.68 2.31; O 0.30 -0.61 -3.32; O -0.42 3.36 -0.68", "imaginary_wavenumber_cm⁻¹": 70}, "end": {"it_is": "a fluoride ion", "its_anions": [{"atom": "F", "its_metals_(and_how_many_O_each_has)": "Zn at 2.09 Å (3 O), In at 2.20 Å (5 O), Zn at 2.23 Å (4 O), In at 2.59 Å (5 O)", "Bader_charge_e": -0.81}]}, "end_over_the_start_eV": {"r²SCAN": 0.79, "HSE06": 0.86, "DD-PBE0": 0.86, "HISS": 0.93, "HSE06, relaxed": 0.86}, "barrier_eV": {"r²SCAN": 0.98, "HSE06": 1.09, "DD-PBE0": 1.1, "HISS": 1.19, "HSE06, relaxed": 1.1}, "barrier's_range_across_methods": {"eV": 0.22, "percent_of_their_mean": 20}, "zero-point_change_eV": -0.02, "rates": {"100 °C": {"prefactor_THz": 3.2, "log10_of_the_rate_per_second": {"r²SCAN": -0.7, "HSE06": -2.3, "DD-PBE0": -2.4, "HISS": -3.6, "HSE06, relaxed": -2.4}, "range_in_decades": 2.9}, "250 °C": {"prefactor_THz": 3.0, "log10_of_the_rate_per_second": {"r²SCAN": 3.1, "HSE06": 1.9, "DD-PBE0": 1.9, "HISS": 1.0, "HSE06, relaxed": 1.8}, "range_in_decades": 2.1}, "400 °C": {"prefactor_THz": 2.9, "log10_of_the_rate_per_second": {"r²SCAN": 5.2, "HSE06": 4.3, "DD-PBE0": 4.2, "HISS": 3.5, "HSE06, relaxed": 4.2}, "range_in_decades": 1.6}}}, {"hop": "F moves to another place", "its_move_Å": 4.22, "its_metals": {"kept": "none", "lost": "InZn", "gained": "In2Zn"}, "saddles_on_the_way": 1, "film's_change": {"furthest_move": "F by 4.22 Å", "move_over_0.5_Å": "1 F, 5 O and 1 In", "bonds_broken": "2 In–O and 2 Zn–O", "bonds_made": "2 In–O and 2 Zn–O"}, "saddle": {"its_unstable_mode_moves_most": "F", "its_anions": [{"atom": "F", "its_metals_(and_how_many_O_each_has)": "In at 2.04 Å (4 O), In at 2.17 Å (5 O)", "Bader_charge_e": -0.79}], "atoms_within_3.5_Å_of_the_moving_F_xyz": "F 0.00 0.00 0.00; In -0.52 -1.86 0.64; In 1.32 1.40 -1.00; O -1.18 0.99 1.94; O 0.81 -0.18 -2.40; Zn 0.58 0.64 2.57; O -0.18 2.76 -0.38; O 2.83 0.10 -0.48; O 1.36 -2.63 0.47; O 0.49 -1.38 2.67; O -1.46 -2.61 -1.11; In 2.37 -1.78 -1.24; O 1.85 2.01 2.02; O -2.28 -1.95 1.66; In -1.93 2.68 0.97", "imaginary_wavenumber_cm⁻¹": 58}, "end": {"it_is": "a fluoride ion", "its_anions": [{"atom": "F", "its_metals_(and_how_many_O_each_has)": "Zn at 2.03 Å (4 O), In at 2.14 Å (5 O), In at 2.37 Å (5 O)", "Bader_charge_e": -0.8}]}, "end_over_the_start_eV": {"r²SCAN": 0.72, "HSE06": 0.88, "DD-PBE0": 0.89, "HISS": 1.08, "HSE06, relaxed": 0.88}, "barrier_eV": {"r²SCAN": 1.48, "HSE06": 1.53, "DD-PBE0": 1.55, "HISS": 1.71, "HSE06, relaxed": 1.55}, "barrier's_range_across_methods": {"eV": 0.23, "percent_of_their_mean": 14}, "zero-point_change_eV": -0.02, "rates": {"100 °C": {"prefactor_THz": 1.2, "log10_of_the_rate_per_second": {"r²SCAN": -8.0, "HSE06": -8.6, "DD-PBE0": -8.8, "HISS": -11.0, "HSE06, relaxed": -8.8}, "range_in_decades": 3.1}, "250 °C": {"prefactor_THz": 1.0, "log10_of_the_rate_per_second": {"r²SCAN": -2.3, "HSE06": -2.7, "DD-PBE0": -2.9, "HISS": -4.4, "HSE06, relaxed": -2.9}, "range_in_decades": 2.2}, "400 °C": {"prefactor_THz": 0.98, "log10_of_the_rate_per_second": {"r²SCAN": 0.9, "HSE06": 0.5, "DD-PBE0": 0.4, "HISS": -0.8, "HSE06, relaxed": 0.4}, "range_in_decades": 1.7}}}], "barriers_of_the_other_hops_that_were_found,_in_r²SCAN_at_the_lower_cutoff_eV": [1.82, 1.92, 1.97]}], "note_on_the_runs": "A run of rough relaxations has up to four, with the time of all and the steps of the longest.", "run_times": ["rough r²SCAN relaxations of a search, in our DFT code, 6 runs (169 atoms): 116 to 916 s each on 4 vCPUs (AMD EPYC, Intel Xeon).", "rough r²SCAN bands, with their saddles and descents, in our DFT code, 31 runs (169 atoms): 485 to 6,724 s each on 4 vCPUs (AMD EPYC, AMD EPYC 9755, Intel Xeon).", "r²SCAN saddle search and single point, in our DFT code, 2 runs (169 atoms): 216 to 390 s each on 8 vCPUs (AMD EPYC, Intel Xeon).", "single points in HSE06, DD-PBE0, HISS, with the search for lower states, in our DFT code, 4 runs (169 atoms): 48 to 55 s each on one H100.", "HSE06 saddle search and single point, in our DFT code, 2 runs (169 atoms): 29 to 37 s each on one H100.", "r²SCAN relaxation and single point, in our DFT code, 2 runs (169 atoms): 251 to 254 s each on 8 vCPUs (AMD EPYC).", "HSE06 relaxation and single point, in our DFT code, 2 runs (169 atoms): 24 to 25 s each on one H100.", "the whole cell's rough r²SCAN force constants, by finite differences, in our DFT code, 3 runs (169 atoms): 199 to 229 s each on one H100."]}